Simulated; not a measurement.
{"formula": "PtP2S6", "space_group": "R3", "property": "phonon spectrum", "method": {"name": "harmonic phonons by finite displacements in r²SCAN+rVV10", "program": "The DFT code for the forces and phonopy 4.13 for the dynamical matrices, with our own scripts for the force constants, their interpolation and the sums", "known_error": "In our tests of r²SCAN on insulators without moments, the highest optical frequency at Γ, without any longitudinal shift, was typically 1.3% from the measured one (91 crystals) and the entropy at 298 K 1.2% (62), with nine in ten within about 6 and 4%, but one soft polar mode was 30% too low. Those tests had phonopy's usual interpolation, and not this one, which hasn't been tested against measurement. It's least sure for the softest sound waves, which it can make too stiff or too soft, and so for the displacements, above all in layers, chains or molecules."}, "notes": ["The force constants are from frozen waves at 4 distinct wavevectors, on a superlattice that is at least 11 Å across. One further wave was calculated apart, and the interpolation doesn't use it.", "The LO–TO splitting is from Born charges and ε∞ found by perturbation theory with r²SCAN.", "The optical frequencies at Γ are without the shift of the longitudinal modes.", "The sums over the modes are given whether or not the crystal survives to each temperature, and leave out anharmonicity and thermal expansion.", "An instability between the calculated wavevectors could be missed, as could a weak one to a uniform strain.", "The Debye temperature is that of a Debye spectrum with the same mean frequency, and can lie far from the usual one, which rests on the sound waves.", "Wavevectors q are in the reciprocal axes of the conventional cell.", "The values leave out spin–orbit coupling.", "The remaining notes are on the crystal's structure and ground state.", "The gap in r²SCAN+rVV10 is typically 20 to 30% too narrow, by our tests."], "caution": "Some of these results are doubtful; see the notes after them.", "values": {"has_imaginary_modes": false, "highest_frequency_cm-1": 597, "optical_frequencies_at_gamma_cm-1": [112, 112, 148, 159, 159, 177, 181, 193, 193, 222, 222, 297, 297, 310, 310, 311, 322, 380, 438, 557, 557, 580, 585, 585], "highest_longitudinal_frequency_at_gamma_cm-1": 597, "frequencies_at_zone_boundary_cm-1": {"q = (0, 0, 3/2)": [21, 21, 49, 109, 109, 145, 157, 157, 173, 177, 194, 194, 223, 223, 296, 296, 309, 312, 312, 323, 382, 436, 557, 557, 580, 585, 585], "q = (1/2, 0, 1/2)": [61, 75, 99, 111, 139, 141, 147, 150, 164, 172, 182, 197, 229, 238, 279, 292, 308, 314, 318, 327, 377, 452, 556, 575, 578, 582, 593], "q = (0, 1/2, 1)": [62, 75, 102, 112, 138, 142, 145, 148, 165, 170, 181, 197, 228, 241, 277, 293, 306, 313, 320, 327, 378, 453, 556, 573, 578, 582, 590]}, "dispersion_cm-1": {"(ζ, 0, 0)": {"ζ = 0": [0, 0, 0, 112, 113, 148, 159, 159, 177, 181, 193, 194, 222, 222, 297, 304, 310, 311, 312, 322, 380, 438, 557, 562, 580, 585, 597], "ζ = 3/4*": [48, 57, 82, 118, 124, 135, 149, 155, 167, 178, 188, 196, 227, 230, 286, 296, 308, 310, 319, 323, 381, 445, 559, 568, 580, 581, 590], "ζ = 3/2": [62, 75, 102, 112, 138, 142, 145, 148, 165, 170, 181, 197, 228, 241, 277, 293, 306, 313, 320, 327, 378, 453, 556, 573, 578, 582, 590]}, "(ζ, ζ, 0)": {"ζ = 0": [0, 0, 0, 112, 113, 148, 159, 159, 177, 181, 193, 194, 222, 222, 297, 304, 310, 311, 312, 322, 380, 438, 557, 562, 580, 585, 597], "ζ = 1/3*": [70, 87, 98, 109, 132, 138, 150, 158, 162, 170, 180, 198, 223, 246, 277, 294, 305, 312, 323, 327, 375, 455, 559, 571, 581, 584, 586], "ζ = 1/2": [62, 75, 102, 112, 138, 142, 145, 148, 165, 170, 181, 197, 228, 241, 277, 293, 306, 313, 320, 327, 378, 453, 556, 573, 578, 582, 590]}, "(0, 0, ζ)": {"ζ = 0": [0, 0, 0, 112, 112, 148, 159, 159, 177, 181, 193, 193, 222, 222, 297, 297, 310, 310, 311, 323, 380, 438, 557, 557, 580, 585, 585], "ζ = 3/4*": [16, 16, 34, 110, 113, 146, 156, 159, 175, 179, 193, 194, 222, 223, 296, 297, 310, 311, 311, 323, 381, 437, 556, 558, 580, 584, 586], "ζ = 3/2": [21, 21, 49, 109, 109, 145, 157, 157, 173, 177, 194, 194, 223, 223, 296, 296, 309, 312, 312, 323, 382, 436, 557, 557, 580, 585, 585]}}, "density_of_states": {"bin_width_cm-1": 40, "percent_of_modes": [1, 6, 8, 15, 15, 6, 3, 16, 5, 4, 0, 3, 0, 4, 15]}, "mean_frequency_cm-1": 282, "mean_frequency_by_element_cm-1": {"Pt": 135, "P": 413, "S": 264}, "debye_temperature_of_the_mean_frequency_K": 542, "widest_gap_cm-1": 101, "branch_groups": [{"branches": 12, "range_cm-1": [0, 198], "kinetic_energy_percent": {"S": 65, "Pt": 22, "P": 13}}, {"branches": 2, "range_cm-1": [222, 246], "kinetic_energy_percent": {"S": 71, "P": 28}}, {"branches": 6, "range_cm-1": [277, 327], "kinetic_energy_percent": {"S": 90}}, {"branches": 1, "range_cm-1": [375, 382], "kinetic_energy_percent": {"S": 87, "P": 13}}, {"branches": 1, "range_cm-1": [436, 455], "kinetic_energy_percent": {"S": 74, "P": 26}}, {"branches": 5, "range_cm-1": [556, 597], "kinetic_energy_percent": {"P": 65, "S": 35}}], "zero_point_energy_meV_per_atom": 52.5, "vibrational_free_energy_meV_per_atom": {"50 K": 52, "100 K": 50, "200 K": 37, "298 K": 16, "600 K": -88, "1000 K": -283}, "vibrational_entropy_J_per_K_mol_atoms": {"50 K": 2.1, "100 K": 7.1, "200 K": 16.8, "298 K": 24.6, "600 K": 40.3, "1000 K": 52.7}, "isochoric_heat_capacity_J_per_K_mol_atoms": {"50 K": 4.2, "100 K": 10.5, "200 K": 17.6, "298 K": 20.8, "600 K": 23.7, "1000 K": 24.5}, "isochoric_specific_heat_at_298_K_J_per_g_K": 0.417, "mean_on_site_force_constant_N_per_m": {"Pt": 286, "P": 378, "S": 168}, "rms_displacement_along_one_axis_at_298_K_Å": {"Pt": 0.083, "P": 0.09, "S": 0.105}, "rms_displacement_along_one_axis_at_0_K_Å": {"Pt": 0.031, "P": 0.045, "S": 0.053}, "rms_displacement_by_axis_at_298_K_Å": {"Pt": {"c": 0.101, "perpendicular to c": 0.073}, "P": {"c": 0.105, "perpendicular to c": 0.082}, "S": {"c": 0.123, "perpendicular to c": 0.095}}}, "structure": {"cell": {"a": 5.783, "c": 19.285}, "sites": [["Pt", "3a", 0, 0, 0], ["P", "3a", 0, 0, 0.2767], ["P", "3a", 0, 0, 0.3889], ["S", "9b", 0, 0.3185, 0.0812], ["S", "9b", -0.0016, 0.6808, 0.9187]], "relaxed_in": "r²SCAN+rVV10", "starting_structure": "a guess, made by putting other elements into another crystal's structure, and relaxing or resizing it with learned potentials"}, "ground_state": {"method": "r²SCAN+rVV10", "program": "dft", "energy_above_hull_meV_per_atom": 8, "magnetic_order": "none"}, "notes_on_the_results": {"notes": ["For the interpolation, each force constant, apart from the dipoles' part, which is summed by Ewald's method, is shared among its pair's periodic images, with weights that fall as the seventh power of their distance, and the shares are then adjusted to meet Born and Huang's conditions of rotational invariance and zero stress. That leaves the modes at the superlattice's own wavevectors as they were calculated.", "Calculated apart, the lowest mode is 10 cm⁻¹ at q = (0, 0, 1/2), where the interpolation gives 11.", "The zone's boundary is listed only where a wave doubles the cell. The softest mode there has 45% of its kinetic energy on Pt, 41% on S and 14% on P, and moves the atoms mostly perpendicular to c.", "The displacements are rough, since they rest on long waves that slide layers, chains or molecules past one another.", "The dispersion's lines are in the reciprocal axes of the conventional cell, and run from Γ up to the wave that doubles the primitive cell. A point with * is interpolated, which is least sure for the lowest branches, and can make a real mode imaginary, or an imaginary one real. At ζ = 0 the longitudinal modes have their shift for that direction.", "The remaining notes are on the crystal's structure and ground state.", "An estimate puts this formula's other structure higher. It rests on a stored DFT result in the DFT code's r²SCAN, shifted by a fit to the scale of the DFT code's r²SCAN+rVV10. Only the shift depends on a structure that a learned potential relaxed."]}, "run_times": {"this_property": ["r²SCAN+rVV10 single point, 2 runs (9 atoms): 16 s (200 k-points) and 26 s (162 k-points) on 4 vCPUs (Intel Xeon).", "r²SCAN+rVV10 single point, 90 runs: from 5 s (9 atoms, 200 k-points) to 70 s (54 atoms, 27 k-points) on 16 vCPUs, summing to 30 min.", "r²SCAN DFPT permittivity and Born charges with their ground state (9 atoms, 98 k-points, further k-points of its own for the field's response): 29 s on 16 vCPUs (Intel Xeon).", "phonopy, phonon spectrum and thermal properties from given force constants (9 atoms): 4 s on 4 vCPUs (AMD EPYC).", "phonopy, phonon spectrum and thermal properties from given force constants (9 atoms): 38 s on 1 vCPU (Intel Xeon).", "phonopy, phonon density of states from given force constants (9 atoms): 17 s on 1 vCPU (Intel Xeon).", "phonopy, phonon dispersion from given force constants (9 atoms): 1 s on 1 vCPU (Intel Xeon).", "Together these used 8.3 vCPU-hours."]}}